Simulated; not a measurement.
{"film": "amorphous In–Ga–Zn oxide (In:Ga:Zn = 10:1:1)", "defect": "one added F", "series": "Added F atoms in amorphous In–Ga–Zn oxide (In:Ga:Zn = 10:1:1), from site to site", "method": "Plane-wave PAW DFT in our DFT code, at the one k-point (¼, ¼, ¼) and at the film's own fixed lattice. r²SCAN found the structures, with the middle of a smooth cutoff at 330 eV in the searches and then at 540 eV. HSE06, DD-PBE0 and HISS are single points at those structures, at 510 eV. DD-PBE0 has 1/ε∞ = 0.25 of exact exchange, by the film's calculated ε∞, and HISS is a double range-separated hybrid. An even number of electrons was relaxed without spin, and then tested for a lower magnetic state in r²SCAN, but not in the hybrids. \"HSE06, relaxed\" is no single point, but has each structure converged again in HSE06. At each charge DFT relaxed starting structures about the site. Where a first round of those gave a form of the wanted sort, with an even number of electrons, a learned potential proposed more. The lowest form of that sort was taken, which needn't be the lowest in the cell. Where hops were searched, it then settled, step by step, into any lower minimum that it reaches with its charge kept, either over less than 0.2 eV or, if that minimum is no hop away, by a way no higher than its lowest hop. The film wasn't annealed about it. Only the ion F⁻ was searched, between the film's atoms or in the place of an O that it pushes out. The first starts lay within about 3.5 Å of the chosen O, and were followed wherever they relaxed to. A hop moves the defect by over 1.5 Å, or changes which anions are bonded to each other. It keeps its charge all the way, and in r²SCAN has a barrier back of at least 0.15 eV. Ways on which the charge leaves for a band weren't aimed at, and don't count. A move of under 2.5 Å counts only if the ion both loses a metal and gains one. Changing places with an O was hardly searched. A hop may only cross the void that it's in, and leaving that can take several times as much, so the lowest doesn't show how mobile it is. A hop's barrier is r²SCAN's highest saddle over the start, with no zero-point energy or correction for images. Where it has several, those within 0.1 eV of that one were tested too, and some lower ones, as where its prefactor is large. Its rate adds the waiting time over any of them that lengthens the wait by a quarter or more in some method. An untested one may still be the slowest. A rate is along that one way, and counts no time in any minimum but the start. A hop's end may fall further. A single hop may be undone, so these aren't the activation energies of diffusion. Climbing-image nudged elastic bands (NEBs) ran towards the likeliest neighbouring minima. A saddle was sought at each hump, and any that converged was relaxed down both sides, until saddles, or NEBs with no hump, joined the two ends, or a few rounds had run. The lowest hops found are given, with each sort of end in turn. Rates are from harmonic transition-state theory with quantum modes and no thermal expansion, times Skodje and Truhlar's tunnelling factor for a parabolic barrier. A prefactor is one saddle's rate divided by exp(−barrier/kT), so it includes the zero-point energy, which the barrier leaves out. Every method's rate has r²SCAN's prefactor, in which any other mode within 15 cm⁻¹ of zero counts as 15. The modes are the whole cell's, at the lower cutoff. Structures and charges are r²SCAN's. A way that was still unjoined after a few rounds of NEBs was dropped, unless those put it under every joined hop, in which case more were run. In, Ga and Zn count as bonded to O, F or N within 2.65, 2.35 and 2.5 Å, and to Cl within 0.35 more. Two anions are bonded within 2.1 Å, or 2.3 with Cl. A metal's count of O leaves out an added O₂. Its bond to O is broken or made if it passes that length by 0.15 Å on both sides.", "film's_making": "The film is modelled by 7 cubic, periodic and stoichiometric cells of 177 atoms, with no surface and no hydrogen of their own. A learned potential cooled each from a melt, at 30 K/ps from 1,900 to 700 K, at no pressure. Most compositions were cooled more slowly, but those like this one then tend to crystallise. 1 more of this film's cells was dropped for beginning to crystallise. r²SCAN relaxed the cells to zero pressure, though a cube keeps a shear stress of about 1 GPa, and aged them: it put a vacancy (neutral, and +2) or a proton at each O, or a hydride beside each metal atom, relaxed, undid that and relaxed again, and kept any form that was over 0.04 eV lower with no O–O or metal–metal bond. A wider search can still find lower ones. A sputtered or ALD film isn't made so, and its structure may differ.", "known_errors": "At 14 sites of seven such defects in two compositions, r²SCAN's search was repeated with about twice the starts and paths. Two, of F and Cl in an O's place, found lower starts and hadn't ended. Of the others' 14 lowest barriers, eight stayed within 0.05 eV, and six fell, by 3 to 23%, so a lower hop is often missed. Converged again in cells four times as large, in r²SCAN at the lower cutoff, 13 barriers moved by 0.06 eV (root mean square; 4% of their mean), and one of them by about 20%. Another, which moves 26 atoms, didn't converge there. At the same structures, 94 r²SCAN barriers, none of them O₂'s, differed in VASP by 0.05 eV (root mean square; 4% of their mean), and the oxide ion's by 9%. Against the RPA at the same structures, 131 barriers of F, Cl, N₂ and the oxide ion differed by 8% in r²SCAN, 4% in HSE06, 5% in DD-PBE0 and 14% in HISS (root mean squares, over their mean of 1.3 eV). These defects' prefactors weren't tested, and nor was the harmonic approximation.", "lab_check": "We know of no measured barrier or rate that is surely this defect's, so these values are unchecked.", "cell": {"atoms": "In60 Ga6 Zn6 O105", "side_Å": 13.31, "film's_density_g/cm³": 6.57}, "site": "cell 6, site 79, an O that was chosen at random, apart from its cell's others", "charges": [{"charge": "−1", "start": {"it_is": "a fluoride ion", "its_anions": [{"atom": "F", "its_metals_(and_how_many_O_each_has)": "In at 2.04 Å (5 O), In at 2.08 Å (5 O)", "Bader_charge_e": -0.78}]}, "search": "42 relaxations at neighbouring places, 39 NEBs and 39 saddles, some of which may be the same", "hops": [{"hop": "F changes places with an O", "its_move_Å": 2.85, "its_metals": {"kept": "In", "lost": "In", "gained": "In3"}, "saddles_on_the_way": 2, "at_the_highest": "a rearrangement on the way", "film's_change": {"furthest_move": "F by 2.85 Å", "move_over_0.5_Å": "1 F and 2 O", "bonds_broken": "3 In–O", "bonds_made": "3 In–O"}, "saddle": {"its_unstable_mode_moves_most": "O", "its_anions": [{"atom": "F", "its_metals_(and_how_many_O_each_has)": "In at 2.23 Å (5 O), In at 2.26 Å (6 O), In at 2.29 Å (4 O)", "Bader_charge_e": -0.81}], "moving_O's_metals": "In at 2.09 Å (5 O), In at 2.24 Å (6 O), In at 2.31 Å (6 O)", "atoms_within_3.5_Å_of_the_moving_O_xyz": "O 0.00 0.00 0.00; In -1.53 1.42 0.10; In 1.53 1.48 -0.70; In -0.26 -2.16 0.78; O 0.19 2.39 1.09; O 0.54 -2.30 -1.23; In 0.67 0.90 2.54; F -0.39 2.20 -1.65; In -0.29 -0.94 -2.68; O 1.65 -0.07 -2.35; O -0.56 -0.86 2.79; O -2.39 -1.80 0.76; O 3.19 0.37 -0.02; In 2.54 -1.59 -1.18; O 2.47 -2.25 0.77; O -2.71 1.16 1.82", "imaginary_wavenumber_cm⁻¹": 122}, "end": {"it_is": "a fluoride ion", "its_anions": [{"atom": "F", "its_metals_(and_how_many_O_each_has)": "In at 2.23 Å (4 O), In at 2.26 Å (5 O), In at 2.29 Å (5 O), In at 2.63 Å (6 O)", "Bader_charge_e": -0.8}]}, "end_over_the_start_eV": {"r²SCAN": 0.65, "HSE06": 0.71, "DD-PBE0": 0.71, "HISS": 0.72, "HSE06, relaxed": 0.57}, "barrier_eV": {"r²SCAN": 1.22, "HSE06": 1.39, "DD-PBE0": 1.39, "HISS": 1.56, "HSE06, relaxed": 1.38}, "barrier's_range_across_methods": {"eV": 0.34, "percent_of_their_mean": 24}, "repeats": [{"method": "Exact exchange with RPA correlation in our DFT code, on r²SCAN's orbitals, with a screening cutoff of 200 eV and at the same k-point and structures. The program warns of so coarse a mesh, but in one InGaZnO₄ cell a 2×2×2 one moved a level and two barriers of vacancies or H by under 0.01 eV (about 1% of a barrier).", "barrier_eV": 1.39}], "zero-point_change_eV": -0.03, "rates": {"100 °C": {"prefactor_THz": 40.0, "log10_of_the_rate_per_second": {"r²SCAN": -2.9, "HSE06": -5.2, "DD-PBE0": -5.1, "HISS": -7.5, "HSE06, relaxed": -5.0}, "range_in_decades": 4.6}, "250 °C": {"prefactor_THz": 37.0, "log10_of_the_rate_per_second": {"r²SCAN": 1.8, "HSE06": 0.2, "DD-PBE0": 0.2, "HISS": -1.4, "HSE06, relaxed": 0.3}, "range_in_decades": 3.3}, "400 °C": {"prefactor_THz": 36.0, "log10_of_the_rate_per_second": {"r²SCAN": 4.4, "HSE06": 3.1, "DD-PBE0": 3.2, "HISS": 1.9, "HSE06, relaxed": 3.2}, "range_in_decades": 2.5}}}, {"hop": "F moves to another place", "its_move_Å": 2.97, "its_metals": {"kept": "In", "lost": "In", "gained": "In3"}, "saddles_on_the_way": 1, "at_the_highest": "a rearrangement on the way", "film's_change": {"furthest_move": "F by 2.97 Å", "move_over_0.5_Å": "1 F, 5 O and 2 In", "bonds_broken": "5 In–O and 1 Zn–O", "bonds_made": "3 In–O"}, "saddle": {"its_unstable_mode_moves_most": "O", "its_anions": [{"atom": "F", "its_metals_(and_how_many_O_each_has)": "In at 2.22 Å (4 O), In at 2.37 Å (5 O), In at 2.45 Å (6 O), In at 2.57 Å (5 O)", "Bader_charge_e": -0.82}], "moving_O's_metals": "In at 2.10 Å (4 O), In at 2.14 Å (6 O)", "atoms_within_3.5_Å_of_the_moving_O_xyz": "O 0.00 0.00 0.00; In 1.83 -1.01 0.14; In -0.62 0.33 2.02; In 0.58 2.52 -0.60; Zn -0.63 -1.99 -1.71; F 2.64 1.05 -0.11; O -0.62 2.54 1.14; O 1.53 0.63 2.42; O 0.85 -2.84 -0.70; O -1.30 2.32 -1.67; O -2.85 0.53 1.34; O 2.50 -0.83 -1.89; O -2.38 -1.05 -2.03", "imaginary_wavenumber_cm⁻¹": 81}, "end": {"it_is": "a fluoride ion", "its_anions": [{"atom": "F", "its_metals_(and_how_many_O_each_has)": "In at 2.19 Å (5 O), In at 2.25 Å (4 O), In at 2.46 Å (6 O), In at 2.64 Å (5 O)", "Bader_charge_e": -0.8}]}, "end_over_the_start_eV": {"r²SCAN": 0.63, "HSE06": 0.63, "DD-PBE0": 0.63, "HISS": 0.58, "HSE06, relaxed": 0.62}, "barrier_eV": {"r²SCAN": 1.25, "HSE06": 1.42, "DD-PBE0": 1.42, "HISS": 1.6, "HSE06, relaxed": 1.39}, "barrier's_range_across_methods": {"eV": 0.34, "percent_of_their_mean": 24}, "zero-point_change_eV": -0.04, "rates": {"100 °C": {"prefactor_THz": 93.0, "log10_of_the_rate_per_second": {"r²SCAN": -3.0, "HSE06": -5.3, "DD-PBE0": -5.2, "HISS": -7.6, "HSE06, relaxed": -4.8}, "range_in_decades": 4.6}, "250 °C": {"prefactor_THz": 86.0, "log10_of_the_rate_per_second": {"r²SCAN": 1.8, "HSE06": 0.2, "DD-PBE0": 0.3, "HISS": -1.4, "HSE06, relaxed": 0.5}, "range_in_decades": 3.3}, "400 °C": {"prefactor_THz": 83.0, "log10_of_the_rate_per_second": {"r²SCAN": 4.5, "HSE06": 3.3, "DD-PBE0": 3.3, "HISS": 2.0, "HSE06, relaxed": 3.5}, "range_in_decades": 2.6}}}], "barriers_of_the_other_hops_that_were_found,_in_r²SCAN_at_the_lower_cutoff_eV": [1.43, 1.59, 1.64, 1.7, 1.78, 2.04, 2.76], "notes": ["While its hops were searched, it settled 0.23 eV under the first search's lowest form, in r²SCAN, and they start from there."]}], "note_on_the_runs": "A run of rough relaxations has up to four, with the time of all and the steps of the longest.", "run_times": ["rough r²SCAN relaxations of a search, in our DFT code, 12 runs (178 atoms): 170 to 1,969 s each on 4 vCPUs (AMD EPYC, AMD EPYC 9755, Intel Xeon).", "rough r²SCAN bands, with their saddles and descents, in our DFT code, 39 runs (178 atoms): 350 to 8,767 s each on 4 vCPUs (AMD EPYC, AMD EPYC 9755, Intel Xeon).", "r²SCAN saddle search and single point, in our DFT code, 2 runs (178 atoms): 484 to 489 s each on 8 vCPUs (Intel Xeon).", "single points in HSE06, DD-PBE0, HISS, with the search for lower states, in our DFT code, 4 runs (178 atoms): 41 to 50 s each on one H100.", "HSE06 saddle search and single point, in our DFT code, 2 runs (178 atoms): 33 to 48 s each on one H100.", "r²SCAN relaxation and single point, in our DFT code, 2 runs (178 atoms): 218 to 221 s each on 8 vCPUs (AMD EPYC).", "HSE06 relaxation and single point, in our DFT code, 2 runs (178 atoms): 26 to 34 s each on one H100.", "the whole cell's rough r²SCAN force constants, by finite differences, in our DFT code, 3 runs (178 atoms): 234 to 271 s each on one H100.", "single point with r²SCAN, then the RPA, in our DFT code, 2 runs (178 atoms): 348 to 349 s each on one H100."]}